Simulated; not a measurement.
{"formula": "NaRhP2O7", "space_group": "P2_1", "property": "effective masses", "method": {"name": "r²SCAN without spin–orbit coupling or phonons, as the bare bands' conductivity masses, averaged over each edge's carriers at 300 K", "program": "The DFT code and BoltzTraP2 26.3.1"}, "notes": ["A carrier's mass is the harmonic mean over directions.", "The distance to the next band is the least at one k-point, among the states within 0.1 eV of the edge.", "Coordinates of k are in the reciprocal axes of the conventional cell.", "The remaining notes are on the crystal's structure and ground state.", "In our tests on compounds of Rh, Ir, Pd, Pt or Au with oxygen or a halogen, the gap in r²SCAN was typically 30 to 50% narrower than HSE06's, which may itself be too wide."], "caution": "Some of these results are doubtful; see the notes after them.", "values": {"electron_mass_mₑ": 1.3, "electron_masses_by_direction_mₑ": {"at 5° from [10−1]": 0.92, "along b": 1.1, "at 23° from the normal to the bc plane": 3.2}, "electron_density_of_states_mass_mₑ": 2.1, "effective_density_of_conduction_states_at_300_K_per_cm3": 7.7e+19, "conduction_bottom_at": "near k = (0.24, 0, 0.22)", "distance_to_the_next_conduction_band_eV": 0.23, "hole_mass_mₑ": 5.0, "hole_masses_by_direction_mₑ": {"normal to the bc plane": 3.7, "along b": 4.8, "along c": 7.8}, "hole_density_of_states_mass_mₑ": 5.6, "effective_density_of_valence_states_at_300_K_per_cm3": 3.3e+20, "valence_top_at": "zone-boundary point k = (0.5, 0, −0.5)", "distance_to_the_next_valence_band_eV": 0.0}, "structure": {"cell": {"a": 4.811, "b": 7.967, "c": 7.121, "beta": 106.97}, "sites": [["Na", "2a", 0.206, 0, 0.2481], ["Rh", "2a", 0.2242, 0.5639, 0.2298], ["P", "2a", 0.2171, 0.8289, 0.6159], ["P", "2a", 0.3908, 0.2603, 0.9919], ["O", "2a", 0.0571, 0.3574, 0.3233], ["O", "2a", 0.1412, 0.7244, 0.4315], ["O", "2a", 0.1752, 0.1171, 0.9491], ["O", "2a", 0.2583, 0.4341, 0.9925], ["O", "2a", 0.379, 0.9896, 0.594], ["O", "2a", 0.4038, 0.7665, 0.1347], ["O", "2a", 0.4308, 0.7146, 0.7841]], "relaxed_in": "r²SCAN", "starting_structure": "a guess, made by putting other elements into another crystal's structure, and relaxing or resizing it with learned potentials"}, "ground_state": {"method": "r²SCAN", "program": "dft", "energy_above_hull_meV_per_atom": 0, "magnetic_order": "none"}, "notes_on_the_results": {"notes": ["The gap of these bands, 1.88 eV, is well under HSE06's with spin–orbit coupling, 3.52, but HSE06 can overstate the gaps of such compounds, so either may be the nearer."], "on_the_method": {"known_error": "We have no test on bands as narrow as its holes', whose masses depend strongly on the functional, and whose real carriers often hop as small polarons."}}, "run_times": {"this_property": ["r²SCAN single point with band energies, 5 runs (22 atoms, 45 k-points): from 9 s (bands at 70 k-points) to 34 s (bands at 320 k-points) on 16 vCPUs (AMD EPYC), summing to 98 s.", "r²SCAN single point with band energies (22 atoms, 45 k-points, bands at 1 k-point): 30 s on 4 vCPUs (Intel Xeon).", "BoltzTraP2, band interpolation and Boltzmann transport (22 atoms, 6 bands, 585 irreducible k-points): 7 s on 4 vCPUs (AMD EPYC).", "Together these used 29 vCPU-minutes."]}}